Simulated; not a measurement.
{"material": "P3₁21 GeO₂(10-10) on Pmc2₁ AlGaN₂(100) [wurtzite (11-20)]", "family": "junctions of semiconductors and insulators", "design": {"substrate": "AlGaN2", "film": "GeO2 P3_121", "fit": 1}, "method": "One abrupt interface between two stoichiometric slabs in vacuum, at 0 K, with the film strained to the substrate. Indices are on the axes of each space group's standard setting. Each crystal was relaxed beforehand in r²SCAN+rVV10 in VASP. The learned potential PET-MAD ranked its faces and endings, and with D3 chose the arrangement, and but for magnetic metals and some other magnets set the film's thinning and inner displacements and each slab's far face, which DFT holds as they are. r²SCAN+rVV10 in our DFT code (PAW, 480 eV, dipole correction) relaxed up to 6 Å on each side of the interface, and the same atoms of each slab alone, for up to three pairs of endings. The values are those of the pair with the highest work of separation less the cost of its two cuts, which is the potential's less what the bare slabs gain in DFT. Band edges are those of the unstrained bulk crystals in HSE06, plus any spin–orbit shift from r²SCAN in VASP, lined up by the atoms' potentials in each slab's middle, and followed to the interface along any field there.", "check_against_measurements": {"summary": "The valence offsets were compared with published measurements on 103 pairs, whatever face was measured, and the conduction offsets on 40, many of them derived from measured gaps. They were 0.91 and 0.93 eV off (root mean square). Half of the valence offsets were within 0.38 eV, but 19 missed by over 1 eV, and the worst by 3.9 eV. Sorted afterwards, those with a face that is said to be made neutral by a partly filled plane, or with a warning of a field, did no better than predicting no change, and those with a gap of over 6 eV were about 1.2 eV off. The work and the dipole are unchecked. About a fifth of the library was added after this comparison: most of its magnets, ordered alloys and semimetals, every crystal of over 24 atoms, and those with Pr, Nd or a noble gas.", "properties": {"valence offset": {"bar": "missed, with a mean error in a change of 0.92 eV, against a bar of 0.35 and 1.76 for predicting no change", "least_change_taken_as_resolved": "0.95 eV"}, "conduction offset": {"bar": "missed, with a mean error in a change of 0.70 eV, against a bar of 0.35 and 1.42 for predicting no change", "least_change_taken_as_resolved": "0.95 eV"}}}, "warnings": ["Under this face, AlGaN₂'s ordered cell has planes with unlike shares of Ga and Al, where a random alloy's are alike. So its bare levels and the values belong to this ordering and ending, and needn't be the alloy's.", "AlGaN₂ is a small ordered cell, which stands for a crystal whose mixed atoms are usually disordered. Its gap and band edges may differ from a random one's by a few tenths of an eV.", "Nothing tests how far the two crystals would react in time, or whether this interface could be grown. Other faces, endings or oxygen contents can give very different values."], "caution": "Some of these results are doubtful; see the notes after them.", "substrate": {"formula": "AlGaN2", "space_group": "Pmc2_1", "lattice_lengths_A": [3.141, 5.435, 5.088], "face": "(100)", "cells_in_the_ending": 1, "outer_planes_before_relaxing": "Al₂N₂, Ga₂N₂ at 1.6 Å", "on_the_relaxed_bare_face": "each element's outermost atom lies at a depth of 0.0 Å for N, 0.2 Å for Al and 1.5 Å for Ga", "hse06_gap_eV": 4.39, "r2scan_rvv10_gap_without_spin_orbit_coupling_eV": 3.55, "spin_orbit_coupling_included": true, "bare_ionisation_energy_eV": 6.69, "bare_electron_affinity_eV": 2.3}, "film": {"formula": "GeO2", "space_group": "P3_121", "lattice_lengths_A": [4.927, 4.927, 5.651], "face": "(10-10)", "cells_in_the_ending": 1, "outer_planes_before_relaxing": "O, GeO at 0.5 Å, GeO at 1.2 Å, O at 1.6 Å", "on_the_relaxed_bare_face": "each element's outermost atom lies at a depth of 0.0 Å for O and 0.9 Å for Ge", "note": "The lattice lengths are the unstrained crystal's, and the bare levels the strained film's.", "hse06_gap_eV": 5.43, "r2scan_rvv10_gap_without_spin_orbit_coupling_eV": 4.14, "spin_orbit_coupling_included": true, "bare_ionisation_energy_eV": 8.83, "bare_electron_affinity_eV": 3.39}, "fit": "1 cell of GeO₂(10-10) on 1 of AlGaN₂(100), with [1-210] along [001], in 27.7 Å² and 93 atoms; the film is strained by +3.2% and −3.8% in the plane and +1.1% along its normal", "values": {"valence_offset_eV": -1.2, "conduction_offset_eV": -0.16, "work_of_separation_J_per_m2": 3.55, "shortest_distance_across_A": 1.82, "interface_dipole_eV": 0.93, "alignment": "staggered (type II), with the lower conduction edge in GeO₂ and the higher valence edge in AlGaN₂"}, "standard_errors": {}, "definitions": {"valence_offset_eV": "The film's valence edge less the substrate's.", "conduction_offset_eV": "The film's conduction edge less the substrate's.", "work_of_separation_J_per_m2": "The energy to part the interface into two relaxed slabs, with the film still strained.", "shortest_distance_across_A": "The shortest distance between an atom of the substrate and one of the film.", "interface_dipole_eV": "How far joining raises the film's levels against the substrate's, from where a common vacuum level puts them."}, "search": ["the learned potential PET-MAD, with D3's dispersion, relaxed 64 placings of 4 pairs of endings, and has a work of separation of 3.60 J/m² for this one", "AlGaN₂ ends, before relaxing and in one cell of its face, in Al₂N₂, Ga₂N₂ at 1.6 Å", "GeO₂ ends, before relaxing and in one cell of its face, in O, GeO at 0.5 Å, GeO at 1.2 Å, O at 1.6 Å", "AlGaN₂'s indices are on its ordered cell's axes, and its (100) is the (11-20) face of its parent wurtzite", "GeO₂ is chiral, and the search may have laid it in either hand"], "other_endings": ["in the same DFT with AlGaN₂ ending in Ga₂N₂, Al₂N₂ at 1.6 Å, which ranks 0.93 J/m² behind: valence offset −1.23 eV, conduction offset −0.18 eV, dipole +0.63 eV and work of separation 2.62 J/m², with a bare ionisation energy of 6.97 eV for AlGaN₂ and O–Ga nearest across (its joined cell's furthest atom, of O, moved 2.38 Å; less sure, for a rearranged joined cell and a rearranged bare slab)", "in the same DFT with GeO₂ ending in O, Ge at 0.4 Å, O at 0.7 Å, O at 1.7 Å, which ranks 1.39 J/m² behind: valence offset −1.47 eV, conduction offset −0.42 eV, dipole +1.61 eV and work of separation 2.24 J/m², with a bare ionisation energy of 9.77 eV for GeO₂ and O–Al nearest across (its joined cell's furthest atom, of O, moved 1.95 Å; less sure, for states deep in a bare slab's gap, a rearranged joined cell and a rearranged bare slab)"], "bonding": "shortest distance across 1.82 Å (O–Al, the film's atom first); contacts within 1.17 times their covalent radii and 0.7 Å of both atoms' shortest: O–Al 10.8 per nm² at 1.82–1.93 Å, Ge–N 7.2 per nm² at 1.86–1.88 Å", "structure": {"cell_A": [[5.088, 0.0, 0.0], [0.0, 5.435, 0.0], [0.0, 0.0, 53.76]], "symbols": "Ga Ga N N Al Al N N Ga Ga N N Al Al N N Ga Ga N N Al Al N N Ga Ga N N Al Al N N Ga Ga N N Al Al N N Ga Ga N N Al Al N N O Ge O O O Ge Ge O O O Ge O O O Ge Ge O O O Ge O O O Ge Ge O O O Ge O O O Ge Ge O O O Ge O O O Ge Ge O O", "substrate_atoms": 48, "positions_from_the_learned_potential_A": [[4.97, 4.7, 7.08], [2.42, 0.74, 7.08], [3.16, 4.48, 6.9], [0.62, 0.95, 6.9], [2.54, 3.6, 8.41], [0.0, 1.84, 8.41], [0.66, 3.59, 8.44], [3.2, 1.85, 8.43], [5.08, 4.53, 10.04], [2.54, 0.91, 10.03], [3.12, 4.48, 10.01], [0.58, 0.95, 10.01], [2.54, 3.62, 11.59], [5.09, 1.82, 11.59], [0.65, 3.58, 11.59], [3.19, 1.85, 11.58], [5.09, 4.52, 13.15], [2.54, 0.92, 13.15], [3.12, 4.49, 13.15], [0.58, 0.94, 13.15], [2.54, 3.62, 14.72], [5.09, 1.82, 14.72], [0.66, 3.58, 14.72], [3.2, 1.85, 14.72], [5.09, 4.52, 16.3], [2.54, 0.92, 16.3], [3.12, 4.49, 16.3], [0.58, 0.94, 16.3], [2.54, 3.62, 17.87], [5.09, 1.82, 17.87], [0.66, 3.58, 17.87], [3.2, 1.85, 17.87], [5.09, 4.52, 19.43], [2.54, 0.92, 19.43], [3.13, 4.5, 19.44], [0.59, 0.93, 19.42], [2.56, 3.63, 21.02], [5.08, 1.81, 20.98], [0.66, 3.57, 21.0], [3.19, 1.86, 20.98], [0.0, 4.5, 22.56], [2.51, 0.93, 22.54], [3.15, 4.54, 22.57], [0.56, 0.91, 22.54], [2.59, 3.82, 24.24], [5.03, 1.81, 24.04], [0.7, 3.49, 24.13], [3.16, 2.01, 23.98], [2.08, 3.81, 46.86], [2.22, 3.0, 45.47], [3.31, 1.7, 45.08], [1.27, 3.31, 44.02], [0.43, 0.61, 43.8], [3.9, 1.18, 43.52], [1.33, 4.77, 43.04], [3.0, 5.25, 42.9], [3.8, 2.5, 42.39], [0.72, 4.34, 41.47], [4.83, 2.95, 41.07], [0.8, 1.61, 40.71], [3.8, 3.41, 39.75], [3.09, 0.66, 39.4], [1.43, 1.14, 39.16], [3.98, 4.78, 38.67], [0.55, 5.25, 38.44], [1.26, 2.5, 38.09], [3.33, 4.32, 37.12], [2.29, 2.96, 36.76], [3.33, 1.61, 36.4], [1.26, 3.41, 35.43], [0.55, 0.66, 35.09], [3.98, 1.14, 34.85], [1.43, 4.78, 34.36], [3.09, 5.25, 34.12], [3.8, 2.5, 33.77], [0.79, 4.32, 32.81], [4.83, 2.96, 32.45], [0.79, 1.61, 32.09], [3.8, 3.41, 31.12], [3.09, 0.66, 30.77], [1.43, 1.14, 30.54], [3.96, 4.77, 30.05], [0.52, 5.28, 29.81], [1.3, 2.55, 29.52], [3.32, 4.3, 28.5], [2.08, 3.15, 28.08], [2.55, 1.66, 27.27], [0.82, 3.93, 27.21], [4.73, 0.78, 25.58], [2.96, 1.23, 25.65], [0.19, 4.42, 25.68], [1.88, 5.4, 25.1], [3.63, 3.77, 25.74]], "relaxed_positions_A": [[4.97, 4.7, 7.08], [2.42, 0.74, 7.08], [3.16, 4.48, 6.9], [0.62, 0.95, 6.9], [2.54, 3.6, 8.41], [0.0, 1.84, 8.41], [0.66, 3.59, 8.44], [3.2, 1.85, 8.43], [5.08, 4.53, 10.04], [2.54, 0.91, 10.03], [3.12, 4.48, 10.01], [0.58, 0.95, 10.01], [2.54, 3.62, 11.59], [5.09, 1.82, 11.59], [0.65, 3.58, 11.59], [3.19, 1.85, 11.58], [5.09, 4.52, 13.15], [2.54, 0.92, 13.15], [3.12, 4.49, 13.15], [0.58, 0.94, 13.15], [2.54, 3.62, 14.72], [5.09, 1.82, 14.72], [0.66, 3.58, 14.72], [3.2, 1.85, 14.72], [5.09, 4.52, 16.3], [2.54, 0.92, 16.3], [3.12, 4.49, 16.3], [0.58, 0.94, 16.3], [2.54, 3.62, 17.87], [5.09, 1.82, 17.87], [0.66, 3.58, 17.87], [3.2, 1.85, 17.87], [5.08, 4.52, 19.44], [2.54, 0.92, 19.43], [3.13, 4.5, 19.44], [0.58, 0.93, 19.43], [2.55, 3.63, 21.03], [5.08, 1.81, 20.98], [0.66, 3.57, 21.01], [3.19, 1.86, 20.98], [0.01, 4.49, 22.57], [2.51, 0.93, 22.55], [3.15, 4.54, 22.58], [0.56, 0.91, 22.55], [2.6, 3.82, 24.25], [5.03, 1.8, 24.05], [0.71, 3.48, 24.15], [3.16, 2.01, 23.99], [2.08, 3.81, 46.86], [2.22, 2.99, 45.47], [3.31, 1.7, 45.08], [1.28, 3.31, 44.02], [0.43, 0.61, 43.8], [3.9, 1.17, 43.52], [1.34, 4.76, 43.04], [3.0, 5.25, 42.9], [3.8, 2.5, 42.39], [0.72, 4.34, 41.47], [4.83, 2.95, 41.07], [0.8, 1.61, 40.71], [3.8, 3.41, 39.75], [3.1, 0.66, 39.4], [1.44, 1.13, 39.16], [3.98, 4.77, 38.67], [0.55, 5.25, 38.43], [1.26, 2.5, 38.09], [3.33, 4.31, 37.12], [2.29, 2.96, 36.76], [3.34, 1.6, 36.4], [1.26, 3.41, 35.43], [0.55, 0.66, 35.09], [3.98, 1.13, 34.85], [1.43, 4.77, 34.36], [3.09, 5.25, 34.12], [3.8, 2.5, 33.77], [0.79, 4.31, 32.81], [4.83, 2.96, 32.45], [0.79, 1.6, 32.08], [3.8, 3.41, 31.12], [3.1, 0.66, 30.77], [1.44, 1.13, 30.54], [3.97, 4.76, 30.05], [0.53, 5.27, 29.8], [1.29, 2.55, 29.53], [3.32, 4.29, 28.5], [2.07, 3.15, 28.09], [2.54, 1.66, 27.28], [0.81, 3.94, 27.23], [4.73, 0.77, 25.59], [2.96, 1.22, 25.66], [0.19, 4.43, 25.69], [1.87, 5.39, 25.11], [3.64, 3.78, 25.74]], "largest_force_eV_per_A": 0.02}, "notes_on_the_results": {"warnings": ["The joined cell has rearranged, moving an atom of O in GeO₂ by 1.4 Å, and another search could end elsewhere.", "Alone, the slab of GeO₂ has rearranged, moving an atom of O by 1.5 Å. Its bare levels are that slab's, and the work is measured against it."]}, "run_times": ["structure search with the learned potential PET-MAD and D3 (93 atoms): 621 s on 16 vCPUs (AMD EPYC).", "r²SCAN+rVV10 potentials and edges of a bulk crystal in our DFT code, 2 runs (8 to 9 atoms): 4 to 5 s each on 16 vCPUs (AMD EPYC).", "HSE06 band edges of a bulk crystal in our DFT code, 2 runs (8 to 9 atoms): 7 to 9 s each on 16 vCPUs (AMD EPYC).", "r²SCAN+rVV10 relaxation of a slab in our DFT code, 7 runs (45 to 93 atoms): 35 to 149 s each on 16 vCPUs (AMD EPYC, Intel Xeon).", "r²SCAN+rVV10 single point of a slab in our DFT code, 7 runs (45 to 93 atoms): 11 to 166 s each on 16 vCPUs (AMD EPYC, Intel Xeon)."]}